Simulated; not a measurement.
{"property": "energy of slip along a plane", "host": "InAs", "host_structure": "wurtzite", "slip": "slip by 1/3[2 -1 -1 0] on (0 0 0 1), in the shuffle set", "series": ["The slip by 1/3[2 -1 -1 0] on (0 0 0 1), in the shuffle set in wurtzite crystals", "Slip in wurtzite InAs"], "definition": "It's the generalised stacking-fault energy: the excess over the perfect crystal, for each unit of area, as the crystal above a plane slips on that below. Its highest value is the unstable fault energy, and isn't a dislocation's Peierls barrier. On the straight path the atoms and the cell relax only along the normal. Its second half mirrors its first. On the free path they also relax sideways, at right angles to the vector. No atom relaxes along the vector, and the plane keeps its smallest cell, so a lower route may exist. Where the plane has unlike gaps between its layers of atoms, the curve is for one of them, which the structure shows.", "method": "r²SCAN, with plane waves and PAW, in a leaning periodic cell of 12 atoms with no vacuum, and one slip plane in its 21 Å. The learned potential PET-MAD mapped 165 shifts, up to 1.5 Å to either side of the straight path. Its lowest route gave the free path's starts. The plane waves faded out smoothly about a cutoff of 390 eV, with Gaussian smearing of 0.05 eV, and energies are taken to zero width. It was relaxed on 6×6×1 (generalised) k-points, and its energy is on 11×11×1 (generalised). The DFT code's search for lower electronic states ran on each final structure, and included magnetic ones. HSE06, PBEsol and LDA repeated the highest points as single points on r²SCAN's structures, at 300, 300 and 300 eV. The structures were scaled by 0.996 for PBEsol and 0.986 for LDA, which brings the pure host to that functional's own volume. HSE06 took the coarser mesh, and its energies add r²SCAN's change from that to the finer one. There is no spin–orbit coupling, and no vibration or temperature. Neighbours are listed out to 3.22 Å, or to 1.22 times the nearest one's distance if that is more.", "known_errors": "The energy of slip hasn't been checked against measurements. Cells half as long again moved six curves' tops by 0.3% on average. A search on a wider grid, with about four times the points, found no lower unbroken path for any of 20 curves drawn at random.", "doubts": ["Some of these results are doubtful; see the notes after them."], "geometry_r2SCAN": {"vector_in_the_printed_cells_ang": [-2.155, 3.733, 0.0], "its_length_ang": 4.311, "gap_between_the_atomic_planes_ang": 2.652}, "straight_path": {"highest_energy_mJ_per_m2": {"r2SCAN": 865, "HSE06": 904, "PBEsol": 746, "LDA": 781}, "agreement": "The methods agree on the sign. They span 158, or 19% of their mean size.", "its_share_of_the_vector": 0.5, "steepest_slope_r2SCAN_GPa": 6.71, "curve_r2SCAN": {"share_of_the_vector": [0.062, 0.125, 0.188, 0.25, 0.312, 0.375, 0.438, 0.5], "energy_mJ_per_m2": [18.1, 72.7, 165, 294, 456, 635, 791, 865], "restoring_stress_GPa": [1.34, 2.71, 4.11, 5.45, 6.48, 6.56, 4.58, 0.0], "expansion_along_the_normal_ang": [0.0, -0.02, -0.03, -0.05, -0.06, -0.06, -0.05, -0.04], "gap_on_the_mesh_eV": [1.17, 1.14, 1.09, 1.01, 0.9, 0.74, 0.6, 0.44], "shortest_distance_across_the_plane_ang": ["In–As 2.66", "In–As 2.67", "In–As 2.69", "In–As 2.73", "In–As 2.79", "In–As 2.88", "In–As 3.01", "In–As 3.18"]}, "at_the_highest_point_r2SCAN": {"on_the_coarser_mesh_mJ_per_m2": 866, "nearest_inequivalent_atoms": [{"element": "In", "height_ang": -4.81, "neighbours_ang": "3 As at 2.643, 1 As at 2.671", "bader_charge_e": 0.83}, {"element": "As", "height_ang": -2.14, "neighbours_ang": "4 In at 2.670", "bader_charge_e": -0.78}, {"element": "In", "height_ang": -1.17, "neighbours_ang": "3 As at 2.670, 2 As at 3.185", "bader_charge_e": 0.88}, {"element": "As", "height_ang": 1.17, "neighbours_ang": "3 In at 2.702, 2 In at 3.185", "bader_charge_e": -0.9}, {"element": "In", "height_ang": 2.22, "neighbours_ang": "1 As at 2.657, 3 As at 2.702", "bader_charge_e": 0.8}, {"element": "As", "height_ang": 4.88, "neighbours_ang": "3 In at 2.641, 1 In at 2.657", "bader_charge_e": -0.84}], "cell_ang": [[4.311, 0.0, 0.0], [2.155, 3.733, 0.0], [-1.078, 1.867, 21.214]], "atoms_ang": ["As 4.311 2.489 1.360", "In 2.155 1.244 2.251", "As 2.155 1.244 4.922", "In 4.311 2.489 5.890", "As 3.233 4.355 8.234", "In 1.078 3.111 9.287", "As 1.078 3.111 11.944", "In 3.233 4.355 12.827", "As 3.233 4.355 15.484", "In 1.078 3.111 16.373", "As 1.078 3.111 19.030", "In 3.233 4.355 19.919"]}}, "free_path": {"highest_energy_mJ_per_m2": {"r2SCAN": 787, "HSE06": 827, "PBEsol": 670, "LDA": 699}, "agreement": "The methods agree on the sign. They span 157, or 21% of their mean size.", "its_share_of_the_vector": 0.5, "curve_r2SCAN": {"share_of_the_vector": [0.062, 0.125, 0.188, 0.25, 0.312, 0.375, 0.438, 0.5, 0.562, 0.625, 0.688, 0.75, 0.812, 0.875, 0.938], "energy_mJ_per_m2": [18.1, 72.4, 163, 288, 440, 599, 728, 787, 728, 599, 440, 288, 163, 72.4, 18.1], "restoring_stress_GPa": [1.34, 2.69, 4.02, 5.21, 5.94, 5.66, 3.62, 0.0, -3.62, -5.66, -5.96, -5.2, -4.02, -2.69, -1.34], "expansion_along_the_normal_ang": [0.0, -0.02, -0.04, -0.06, -0.08, -0.11, -0.13, -0.14, -0.13, -0.11, -0.08, -0.06, -0.04, -0.02, 0.0], "move_to_the_side_ang": [0.02, 0.05, 0.1, 0.17, 0.29, 0.42, 0.58, 0.65, 0.58, 0.42, 0.28, 0.17, 0.1, 0.05, 0.02], "gap_on_the_mesh_eV": [1.17, 1.14, 1.09, 1.01, 0.89, 0.73, 0.57, 0.46, 0.57, 0.73, 0.89, 1.01, 1.09, 1.14, 1.17], "shortest_distance_across_the_plane_ang": ["In–As 2.66", "In–As 2.67", "In–As 2.69", "In–As 2.73", "In–As 2.78", "In–As 2.86", "In–As 2.98", "In–As 3.15", "In–As 2.98", "In–As 2.86", "In–As 2.78", "In–As 2.73", "In–As 2.69", "In–As 2.67", "In–As 2.66"]}, "at_the_highest_point_r2SCAN": {"on_the_coarser_mesh_mJ_per_m2": 787, "nearest_inequivalent_atoms": [{"element": "In", "height_ang": -4.74, "neighbours_ang": "3 As at 2.644, 1 As at 2.666", "bader_charge_e": 0.84}, {"element": "As", "height_ang": -2.09, "neighbours_ang": "1 In at 2.618, 1 In at 2.666, 2 In at 2.688", "bader_charge_e": -0.78}, {"element": "In", "height_ang": -1.14, "neighbours_ang": "1 As at 2.618, 2 As at 2.688, 2 As at 3.148", "bader_charge_e": 0.89}, {"element": "As", "height_ang": 1.14, "neighbours_ang": "1 In at 2.654, 2 In at 2.736, 2 In at 3.148", "bader_charge_e": -0.89}, {"element": "In", "height_ang": 2.2, "neighbours_ang": "2 As at 2.654, 2 As at 2.736", "bader_charge_e": 0.78}, {"element": "As", "height_ang": 4.85, "neighbours_ang": "3 In at 2.641, 1 In at 2.653", "bader_charge_e": -0.84}], "cell_ang": [[4.311, 0.0, 0.0], [2.155, 3.733, 0.0], [-1.64, 1.542, 21.115]], "atoms_ang": ["As 4.546 2.625 1.423", "In 2.391 1.381 2.316", "As 2.178 1.257 4.971", "In 4.290 2.477 5.922", "As 2.924 4.177 8.193", "In 0.820 2.962 9.260", "As 0.723 2.906 11.911", "In 2.878 4.150 12.794", "As 2.888 4.156 15.449", "In 0.734 2.912 16.340", "As 0.735 2.913 18.995", "In 2.891 4.158 19.885"]}}, "perfect_crystal_r2SCAN": {"space_group": "P6_3mc (186)", "unstrained_cell_to_which_the_indices_refer": {"a_ang": 4.311, "b_ang": 4.311, "c_ang": 7.084, "alpha": 90.0, "beta": 90.0, "gamma": 120.0}, "bulk_modulus_at_fixed_shape_and_sites_GPa": 57, "unstrained_gap_eV": 0.14, "atoms": [{"element": "As", "neighbours_ang": "3 In at 2.643, 1 In at 2.652", "bader_charge_e": -0.85}, {"element": "In", "neighbours_ang": "3 As at 2.643, 1 As at 2.652", "bader_charge_e": 0.86}]}, "notes_on_the_results": {"doubts": ["In HSE06 the DFT code warned of gap_may_close. That is a numerical caution on a cell with little or no gap, and not a finding."]}, "run_times": ["r²SCAN relaxation of the perfect crystal, in the DFT code (4 atoms): 15 s on 8 vCPUs (AMD EPYC).", "a search of paths of slip on the learned potential PET-MAD (8 atoms): 20 s on 16 vCPUs (AMD EPYC).", "r²SCAN single points of the perfect crystal, in the DFT code (12 atoms): 24 s on 8 vCPUs (AMD EPYC).", "r²SCAN relaxations and single points along a slip, in the DFT code, 3 runs (12 atoms): 72 to 848 s each on 16 vCPUs (AMD EPYC, AMD EPYC 9755, Intel Xeon).", "HSE06 single points on r²SCAN's structures, in the DFT code (12 atoms): 162 s on 16 vCPUs (AMD EPYC 9755).", "PBEsol search for the perfect crystal's volume, in the DFT code (4 atoms): 21 s on 8 vCPUs (Intel Xeon).", "PBEsol single points on r²SCAN's structures, in the DFT code (12 atoms): 77 s on 16 vCPUs (Intel Xeon).", "LDA search for the perfect crystal's volume, in the DFT code (4 atoms): 19 s on 8 vCPUs (Intel Xeon).", "LDA single points on r²SCAN's structures, in the DFT code (12 atoms): 74 s on 16 vCPUs (Intel Xeon)."]}